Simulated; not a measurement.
{"formula": "Ra2GdNbO6", "space_group": "Fm-3m", "property": "effective masses", "method": {"name": "r²SCAN without spin–orbit coupling or phonons, as the bare bands' conductivity masses, averaged over each edge's carriers at 300 K", "program": "The DFT code and BoltzTraP2 26.3.1", "known_error": "We have no test on magnets, whose masses depend strongly on the functional."}, "notes": ["The distance to the next band is the least at one k-point, among the states within 0.1 eV of the edge.", "A density-of-states mass is that of one band with both spins which would hold as many carriers.", "Spin–orbit coupling on its heavy atoms can change the masses markedly.", "The moments are held in their order, which a real crystal may have lost at 300 K. Another order, even of nearly the same energy, can halve or double a heavy mass.", "Coordinates of k are in the reciprocal axes of the conventional cell.", "The remaining notes are on the crystal's structure and ground state.", "Nearly all the compounds of Ra from which the hull is built are copies of like elements' compounds, so a missing competing phase is likelier than usual.", "In a wide-gap oxide of Ti, V, Nb, Ta, Mo or W, the gap in r²SCAN is typically 0 to 15% below the measured edge of absorption, by our tests.", "r²SCAN can choose the wrong magnetic order, or give one to a crystal that really has none."], "caution": "The crystal's structure or ground state is in some doubt; see the notes after the results.", "structure": {"cell": {"a": 8.597}, "sites": [["Ra", "8c", 0.25, 0.25, 0.25], ["Gd", "4a", 0, 0, 0], ["Nb", "4b", 0.5, 0.5, 0.5], ["O", "24e", 0.2667, 0, 0]], "relaxed_in": "r²SCAN", "starting_structure": "a guess, made by putting other elements into another crystal's structure, with its cell estimated from like compounds, by learned potentials and a fit to DFT's volumes"}, "values": {"electron_mass_mₑ": 0.68, "electron_density_of_states_mass_mₑ": 1.8, "effective_density_of_conduction_states_at_300_K_per_cm3": 6.2e+19, "conduction_bottom_at": "X", "distance_to_the_next_conduction_band_of_its_spin_eV": 0.0, "distance_to_the_conduction_bottom_of_the_other_spin_eV": 0.15, "hole_mass_mₑ": 1.4, "hole_density_of_states_mass_mₑ": 3.4, "effective_density_of_valence_states_at_300_K_per_cm3": 1.6e+20, "valence_top_at": "near k = (0.1, 0.03, 0)", "distance_to_the_next_valence_band_of_its_spin_eV": 0.0, "distance_to_the_valence_top_of_the_other_spin_eV": 0.11}, "ground_state": {"method": "r²SCAN", "program": "dft", "energy_above_hull_meV_per_atom": 0, "magnetic_order": "ferromagnetic", "kind_of_order_is_decided_in_this_method": false}, "notes_on_the_results": {"notes": ["Two bands of one spin meet at the valence top, to within 5 meV.", "The remaining notes are on the crystal's structure and ground state.", "The crystal's relaxation began in space group C2/m with 10 atoms in the primitive cell, and ended within 0.03 Å of the higher symmetry of space group Fm-3m.", "The magnetic order is undecided, since the lowest states are too close to rank with confidence.", "The gap depends on the order: in r²SCAN and on the same k-points, another state, with opposed spins and no net moment, has a gap that is 0.11 eV wider."]}, "run_times": {"this_property": ["r²SCAN single point with band energies, 6 runs (10 atoms, 6×6×6 k-mesh, spin-polarised): from 35 s (bands at 265 k-points) to 59 s (bands at 320 k-points) on 16 vCPUs (Intel Xeon), summing to 4.8 min.", "BoltzTraP2, band interpolation and Boltzmann transport (10 atoms, 18 bands, 623 irreducible k-points): 14 s on 4 vCPUs (AMD EPYC).", "Together these used 77 vCPU-minutes."]}}